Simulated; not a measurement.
{"title": "Ordered monolayers of R–PO(OH)₂ (R = octadecyl) on bare rutile TiO₂(110)", "method": "Plane-wave PAW DFT in VASP 6.6.1, at 0 K with no vibrations. rev-vdW-DF2 relaxed the structures, and r²SCAN+rVV10, optB88-vdW and BEEF-vdW are single points on those. The three vdW-DFs use VASP's recommended PAW datasets at 500 eV, and r²SCAN+rVV10 harder ones at 600 eV. The single points have real-space projectors, a dipole correction and on a metal a finer mesh of k-points than the relaxations. Smearing is Gaussian, of 0.15 eV on a metal and otherwise 0.03, and energies are extrapolated to none. At each density, rigid molecules with extended chains were packed from random starts, the learned potential PET-MAD-S with D3 relaxed and varied the best of those, and DFT relaxed the lowest few. The free molecule is the lowest of up to four conformers, with its chain extended. A second search on the potential began from the lowest arrangements of the heads and their protons that it had found with ethyl tails.", "known_errors": "This kind of calculation missed our marks against measured monolayers, each of which was compared at its measured density, or else at the one with the lowest energy per molecule. For 33 layers the change of work function was off by 0.5 to 0.6 eV (69 to 87%, by the functional), mostly too negative, which is about as poor as guessing one value. Only 8 of those were measured from a clean face, and there rev-vdW-DF2 was off by 0.4 eV (56%). The tilts of 22 were off by 23° (109%), mostly too large. The thicknesses of 13 were off by 18%, and the densities of 18 by 19%, both mostly too small. The energies are unchecked. A second, harder search of 55 random layers found a packing over 0.1 eV lower for 3 of them, by up to 0.3 eV (16%). It moved their changes of work function, which depend strongly on the packing, by about 0.14 eV (12%) on average, and by up to 1.6 eV. Finer k-points moved 16 layers' energies by at most 0.02 eV (0.3% on average). The layer is a perfect crystal with at most three molecules in its cell, on a flat face. So small a cell can space the heads unevenly, which overstates a layer's crowding. A real layer has disordered chains, domains and pinholes, and may rebuild the face, as thiolates do on Cu, Ag and Au by binding adatoms. The search started from the stated form of the head, with acidic protons free to move, so another form may be lower. No barrier to forming the layer, or to its falling apart, was calculated. The energies leave out the entropy that a gas loses on binding, and any solvent, so they don't by themselves say which density forms. ", "face": {"name": "bare rutile TiO₂(110)", "made": "The slab was cut from the bulk crystal, with 3 trilayers, of which the lowest is held. Its back has split water, which stands in for the crystal below. It keeps the lattice constants of r²SCAN+rVV10, and was relaxed again in each layer's own cell.", "caveat": "Binding on this face swings with the number of layers. On the bare slab, split water is bound about 0.1 eV (8%) more strongly than the mean for six and seven layers, and NH₃ within 2% of it. The slab's highest filled level lies in its lower half, about 0.3 eV inside the upper half's gap."}, "molecule": {"formula": "C₁₈H₃₉O₃P", "smiles": "OP(=O)(O)CCCCCCCCCCCCCCCCCC", "R": "octadecyl"}, "equation": "R–PO(OH)₂ → RPO₃H* + H*", "notation": "* marks what is on the face, and a negative energy is downhill from the clean face and the gas. The H* is on one of the face's anions. A tilt is from the face's normal, and the thickness runs from the clean face's highest atom to each molecule's highest, both other than H, and is averaged over the cell's molecules. The change of work function is that of the vacuum level over the face, against that under the slab. It leaves out band bending.", "layers": [{"molecules_per_nm²": 5.23, "area_per_molecule_Å²": 19.1, "molecules_in_the_cell": 2, "k_points": "3×3", "energy_of_the_equation_per_molecule_eV": {"rev-vdW-DF2": -3.27, "r²SCAN+rVV10": -3.5, "optB88-vdW": -4.06, "BEEF-vdW": -2.32}, "energy_per_area_in_rev-vdW-DF2_eV_per_nm²": -17.1, "change_of_work_function_eV": {"rev-vdW-DF2": -1.6, "r²SCAN+rVV10": -1.6, "optB88-vdW": -1.6, "BEEF-vdW": -1.54}, "tilt_of_each_tail_degrees": [25, 25], "thickness_Å": 23.6, "gauche_bonds_within_the_cell's_tails": 0, "each_molecule's_bonds_to_the_face_Å": ["O–Ti 1.98, O–Ti 2.18", "none"], "packings_relaxed_with_the_potential": 476, "DFT's_other_packings_above_it_eV_per_molecule": [0.02, 0.07], "notes_on_the_results": {"doubts": ["Not every molecule has a bond to the face, going by distances.", "Protons moved as it relaxed. In each cell the molecules have given 1 to the face, where by the equation they give 2. The values are of the relaxed structure."]}}, {"molecules_per_nm²": 3.49, "area_per_molecule_Å²": 28.7, "molecules_in_the_cell": 2, "k_points": "2×3", "energy_of_the_equation_per_molecule_eV": {"rev-vdW-DF2": -3.83, "r²SCAN+rVV10": -4.09, "optB88-vdW": -4.6, "BEEF-vdW": -2.95}, "energy_per_area_in_rev-vdW-DF2_eV_per_nm²": -13.3, "change_of_work_function_eV": {"rev-vdW-DF2": -1.4, "r²SCAN+rVV10": -1.42, "optB88-vdW": -1.4, "BEEF-vdW": -1.35}, "tilt_of_each_tail_degrees": [52, 52], "thickness_Å": 16.2, "gauche_bonds_within_the_cell's_tails": 0, "each_molecule's_bonds_to_the_face_Å": ["O–Ti 2.02, O–Ti 2.12", "O–Ti 2.08"], "packings_relaxed_with_the_potential": 480, "DFT's_other_packings_above_it_eV_per_molecule": [0.04, 0.11], "notes_on_the_results": {"doubts": ["Protons moved as it relaxed. In each cell the molecules have given 1 to the face, where by the equation they give 2. The values are of the relaxed structure."]}}, {"molecules_per_nm²": 2.61, "area_per_molecule_Å²": 38.3, "molecules_in_the_cell": 1, "k_points": "3×3", "energy_of_the_equation_per_molecule_eV": {"rev-vdW-DF2": -3.99, "r²SCAN+rVV10": -4.28, "optB88-vdW": -4.73, "BEEF-vdW": -3.17}, "energy_per_area_in_rev-vdW-DF2_eV_per_nm²": -10.4, "change_of_work_function_eV": {"rev-vdW-DF2": -1.19, "r²SCAN+rVV10": -1.19, "optB88-vdW": -1.18, "BEEF-vdW": -1.11}, "tilt_of_each_tail_degrees": [62], "thickness_Å": 12.8, "gauche_bonds_within_the_cell's_tails": 0, "each_molecule's_bonds_to_the_face_Å": ["O–Ti 1.99, O–Ti 2.10"], "packings_relaxed_with_the_potential": 240, "DFT's_other_packings_above_it_eV_per_molecule": [0.05, 0.13]}], "between_the_densities": {"molecules_per_nm²_with_the_lowest_energy_per_molecule": {"rev-vdW-DF2": 2.61, "r²SCAN+rVV10": 2.61, "optB88-vdW": 2.61, "BEEF-vdW": 2.61}, "one_density_is_within_0.05_eV_of_the_lowest_in_every_method": true, "energy_of_each_added_molecule_eV": {"from 2.61 to 3.49 per nm²": {"rev-vdW-DF2": -3.4, "r²SCAN+rVV10": -3.5, "optB88-vdW": -4.2, "BEEF-vdW": -2.3}, "from 3.49 to 5.23 per nm²": {"rev-vdW-DF2": -2.1, "r²SCAN+rVV10": -2.3, "optB88-vdW": -3.0, "BEEF-vdW": -1.1}}, "note": "An added molecule's energy is a small difference between two layers, which magnifies their errors several times."}, "structure_of_one_layer": {"molecules_per_nm²": 3.49, "cell_Å": [[-8.591, 1.743, 0.0], [1.449, -6.973, 0.0], [0.0, 0.0, 54.0]], "atoms_Å": ["O -8.49 1.58 1.39 held", "H -6.45 -4.73 1.00 held", "O -4.30 0.87 2.00 held", "H -3.32 -5.46 1.43 held", "Ti -4.76 -3.49 3.27 held", "Ti -1.66 -5.23 3.27 held", "O -1.94 0.15 3.27 held", "O -2.82 -3.64 3.27 held", "O -4.30 0.87 4.54 held", "O -8.57 1.75 5.31", "Ti -4.29 0.87 6.63", "Ti -3.56 -2.63 6.54", "O -2.40 -4.20 6.53", "O -0.89 -6.25 6.56", "O -8.56 1.71 7.88", "O -4.29 0.92 8.53", "Ti -8.58 1.77 9.80", "Ti -1.63 -5.15 9.80", "O -1.92 0.19 9.83", "O -2.84 -3.61 9.95", "O -4.26 0.78 11.20", "O -4.66 -3.65 1.39 held", "H -4.07 -2.98 1.00 held", "O -0.47 -4.36 2.00 held", "H -0.94 -3.72 1.43 held", "Ti -2.38 -1.74 3.27 held", "Ti 0.72 -3.49 3.27 held", "O -6.70 -3.33 3.27 held", "O -0.44 -1.90 3.27 held", "O -0.47 -4.36 4.54 held", "O -4.75 -3.48 5.31", "Ti -0.46 -4.34 6.59", "Ti -1.18 -0.85 6.52", "O -0.02 -2.47 6.53", "O -7.11 -2.77 6.57", "O -4.74 -3.49 7.87", "O -0.50 -4.32 8.55", "Ti -4.77 -3.41 9.84", "Ti -7.88 -1.73 10.03", "O -6.73 -3.33 9.79", "O -0.47 -1.86 9.97", "O -0.51 -4.37 11.12", "O -2.28 -1.90 1.39 held", "H -1.69 -1.24 1.00 held", "O -6.68 -0.87 2.00 held", "H -7.15 -0.23 1.43 held", "Ti 0.00 0.00 3.27 held", "Ti -5.49 0.00 3.27 held", "O -4.32 -1.59 3.27 held", "O -5.20 -5.38 3.27 held", "O -6.68 -0.87 4.54 held", "O -2.37 -1.74 5.31", "Ti -6.67 -0.88 6.59", "Ti -5.92 -4.36 6.58", "O -6.23 1.02 6.54", "O -4.73 -1.03 6.57", "O -2.35 -1.76 7.87", "O -6.73 -0.85 8.52", "Ti -2.38 -1.70 9.76", "Ti -5.60 -0.03 9.80", "O -4.33 -1.56 9.76", "O -5.15 -5.34 9.86", "O -6.65 -0.86 11.07", "O -4.97 -3.40 11.85", "P -5.64 -4.52 12.67", "O -4.59 -5.64 13.03", "O -6.88 -5.09 11.91", "C -6.17 -4.01 14.31", "C -7.18 -2.87 14.41", "C -7.46 -2.55 15.89", "C -8.41 -1.37 16.08", "C -8.65 -0.99 17.54", "C -9.57 0.23 17.68", "C -9.83 0.66 19.13", "C -10.74 1.88 19.24", "C -11.01 2.30 20.69", "C -11.92 3.52 20.81", "C -12.19 3.93 22.26", "C -13.11 5.15 22.39", "C -13.38 5.55 23.84", "C -14.29 6.76 23.99", "C -14.55 7.16 25.44", "C -15.45 8.39 25.58", "C -15.71 8.79 27.04", "C -16.59 10.03 27.17", "H -7.53 -6.06 12.82", "H -6.58 -4.93 14.76", "H -5.25 -3.78 14.87", "H -6.80 -1.97 13.90", "H -8.12 -3.14 13.90", "H -7.87 -3.45 16.38", "H -6.50 -2.33 16.40", "H -8.02 -0.50 15.54", "H -9.38 -1.61 15.60", "H -9.09 -1.85 18.09", "H -7.68 -0.77 18.03", "H -9.14 1.08 17.12", "H -10.54 0.01 17.19", "H -8.86 0.87 19.62", "H -10.28 -0.19 19.69", "H -11.70 1.67 18.74", "H -10.29 2.73 18.69", "H -10.05 2.51 21.19", "H -11.47 1.45 21.23", "H -11.47 4.37 20.27", "H -12.88 3.32 20.30", "H -12.65 3.08 22.80", "H -11.23 4.14 22.76", "H -14.07 4.95 21.88", "H -12.65 6.01 21.85", "H -12.41 5.75 24.35", "H -13.83 4.69 24.38", "H -13.84 7.62 23.45", "H -15.25 6.56 23.48", "H -15.02 6.30 25.97", "H -13.59 7.35 25.95", "H -16.42 8.20 25.08", "H -14.99 9.24 25.05", "H -16.18 7.94 27.56", "H -14.74 8.96 27.54", "H -16.11 10.90 26.69", "H -17.57 9.88 26.69", "H -16.77 10.29 28.22", "O -2.63 -1.46 11.81", "P -2.17 -2.08 13.12", "O -0.80 -1.45 13.54", "O -2.02 -3.63 13.09", "C -3.36 -1.71 14.41", "C -3.34 -0.24 14.85", "C -4.48 0.04 15.83", "C -4.50 1.47 16.36", "C -5.62 1.70 17.37", "C -5.66 3.11 17.95", "C -6.77 3.31 18.98", "C -6.82 4.73 19.55", "C -7.93 4.93 20.58", "C -7.99 6.34 21.14", "C -9.11 6.54 22.16", "C -9.18 7.97 22.71", "C -10.30 8.16 23.73", "C -10.37 9.58 24.29", "C -11.48 9.78 25.32", "C -11.52 11.19 25.90", "C -12.65 11.40 26.92", "C -12.68 12.81 27.49", "H -1.38 -3.97 12.34", "H -4.34 -1.97 13.98", "H -3.16 -2.38 15.26", "H -2.37 -0.01 15.32", "H -3.44 0.43 13.98", "H -5.45 -0.17 15.33", "H -4.41 -0.67 16.68", "H -3.52 1.70 16.84", "H -4.60 2.17 15.51", "H -6.60 1.47 16.90", "H -5.52 0.97 18.20", "H -4.68 3.34 18.42", "H -5.78 3.84 17.13", "H -6.64 2.58 19.80", "H -7.75 3.08 18.51", "H -6.94 5.45 18.73", "H -5.84 4.97 20.02", "H -7.80 4.21 21.41", "H -8.91 4.67 20.11", "H -7.02 6.60 21.61", "H -8.12 7.06 20.30", "H -10.08 6.29 21.69", "H -8.98 5.83 22.99", "H -9.32 8.68 21.87", "H -8.21 8.23 23.18", "H -10.16 7.45 24.56", "H -11.27 7.91 23.26", "H -9.39 9.84 24.75", "H -10.51 10.30 23.46", "H -12.45 9.54 24.86", "H -11.34 9.05 26.15", "H -11.64 11.92 25.08", "H -10.55 11.42 26.38", "H -13.62 11.17 26.43", "H -12.54 10.66 27.74", "H -11.75 13.05 28.02", "H -12.81 13.56 26.69", "H -13.52 12.94 28.20", "H -5.32 1.16 12.32", "H -3.72 0.05 11.59"]}, "run_times": ["rev-vdW-DF2 relaxation of a molecule in VASP, with the learned potential PET-MAD-S choosing the steps, 3 runs (61 atoms): 573 to 789 s each on 32 vCPUs (AMD EPYC).", "single points of a molecule in VASP, in rev-vdW-DF2, optB88-vdW, BEEF-vdW (61 atoms): 480 s on 32 vCPUs (AMD EPYC).", "single points of a molecule in VASP, in r²SCAN+rVV10 (61 atoms): 666 s on 32 vCPUs (Intel Xeon).", "search over packings with the learned potential PET-MAD-S and D3, 20 runs (68 to 185 atoms): 687 to 3,324 s each on 32 vCPUs (AMD EPYC, Intel Xeon).", "rev-vdW-DF2 relaxation in VASP, with the learned potential PET-MAD-S choosing the steps, 13 runs (63 to 185 atoms): 548 to 34,840 s each on 32 vCPUs (AMD EPYC, Intel Xeon).", "rev-vdW-DF2 relaxation in VASP, with the learned potential PET-MAD-S choosing the steps, 4 runs (42 atoms): 776 to 1,154 s each on 16 vCPUs (AMD EPYC).", "single points in VASP, in rev-vdW-DF2, optB88-vdW, BEEF-vdW, 4 runs (63 to 185 atoms): 635 to 1,193 s each on 32 vCPUs (AMD EPYC).", "single points in VASP, in r²SCAN+rVV10, 5 runs (42 to 185 atoms): 932 to 3,635 s each on 32 vCPUs (AMD EPYC).", "single points in VASP, in rev-vdW-DF2, with spin, 3 runs (103 to 185 atoms): 548 to 1,386 s each on 32 vCPUs (AMD EPYC, Intel Xeon).", "single points in VASP, in rev-vdW-DF2, optB88-vdW, BEEF-vdW (42 atoms): 772 s on 16 vCPUs (AMD EPYC).", "search over packings with the learned potential PET-MAD-S and D3, 10 runs (55 to 103 atoms): 195 to 727 s each on 16 vCPUs (AMD EPYC, Intel Xeon)."]}